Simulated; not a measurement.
{"formula": "PbTh(PO4)2", "space_group": "P-1", "property": "orbital make-up of the electronic states", "method": {"name": "r²SCAN, with Löwdin's projections of the states", "program": "our DFT code", "known_error": "In our tests on 61 crystals, our DFT code and VASP agreed within 0.05 eV on a centre and 1 point on a share nine times in ten, but another choice of orbitals often changes a share by 10 to 60% of itself, and typically moves a centre by 0.1 eV, or by 0.3 for an early metal's d and 0.7 for a metal's p."}, "notes": ["Our DFT code projects the states on free atoms' orbitals, made orthogonal by Löwdin's method, and our own script averages over energy, so counts and shares are approximate.", "A shell's centre is the mean energy of the middle 80% of its filled states, over all its element's atoms, and its marks are the means around their 10% and 90% points. Its count includes its share of the bonds, so a formally empty shell has one too.", "What a shell has below the lowest energy that is counted, as in the 2s bands of N, O and F, is left out, so its count can be short.", "Energies are from the valence-band top, and states are counted down to −12 eV, or −17 for Pb 6s. A shell may have gaps between its marks, so its centre is a mean and needn't be a level. Weight in a distant band can pull a mark far out, and the centre too.", "The shares of the highest filled and the lowest empty state are means over any states that are degenerate with them. Those within 0.3 eV can differ, since a flatter band nearby can outweigh that state.", "In reality the 5f states of Th are much changed by spin–orbit coupling and by correlation, which are left out, so their figures are only a rough guide.", "The rest of the states lies in shells that aren't named, such as most elements' outer s, or in no orbital, as between the atoms. Most metals' empty p shells aren't projected on, so their neighbours' counts and shares take in part of that weight.", "The d shell of Th is wide enough to take in part of the neighbours' states, so its weight in the filled states can be too high.", "The f shell of Th is empty in the free atom, so its count is mixed in from other states, and its weight in the filled states depends much on the projection.", "r²SCAN puts the empty f levels of Th too low, so their share of the lowest empty states can be too high.", "These states are calculated without spin–orbit coupling, which would split Pb 6p, Th 5f and Th 6d.", "The remaining notes are on the crystal's structure and ground state.", "The gap in r²SCAN is typically 20 to 30% too narrow, by our tests.", "With spin–orbit coupling a gap in r²SCAN is usually too narrow, so it needn't be nearer the real one than the gap without."], "structure": {"cell": {"a": 6.528, "b": 6.783, "c": 7.109, "alpha": 88.03, "beta": 89.78, "gamma": 77.41}, "sites": [["Pb", "2i", 0.082, 0.2094, 0.159], ["Th", "2i", 0.3803, 0.2709, 0.673], ["P", "2i", 0.1174, 0.6936, 0.3451], ["P", "2i", 0.4052, 0.7969, 0.8253], ["O", "2i", 0.009, 0.3849, 0.8082], ["O", "2i", 0.0543, 0.2233, 0.5113], ["O", "2i", 0.2207, 0.9786, 0.8545], ["O", "2i", 0.2386, 0.8506, 0.2704], ["O", "2i", 0.2965, 0.5253, 0.4252], ["O", "2i", 0.3211, 0.6076, 0.7936], ["O", "2i", 0.441, 0.2392, 0.0079], ["O", "2i", 0.4824, 0.133, 0.351]], "relaxed_in": "r²SCAN", "starting_structure": "a guess, made by putting other elements into another crystal's structure, and relaxing or resizing it with learned potentials"}, "values": {"filled_shells": {"Pb 6s": {"electrons_per_atom": 1.9, "centre_eV": -4.42, "lower_mark_eV": -7.7, "upper_mark_eV": -0.2}, "Pb 6p": {"electrons_per_atom": 0.8, "centre_eV": -3.76, "lower_mark_eV": -6.6, "upper_mark_eV": -1.5}, "Th 6d": {"electrons_per_atom": 1.3, "centre_eV": -4.18, "lower_mark_eV": -7.0, "upper_mark_eV": -1.6}, "Th 5f": {"electrons_per_atom": 0.5, "centre_eV": -2.78, "lower_mark_eV": -5.9, "upper_mark_eV": -0.9}, "P 3p": {"electrons_per_atom": 1.0, "centre_eV": -5.28, "lower_mark_eV": -6.2, "upper_mark_eV": -3.4}, "O 2p": {"electrons_per_atom": 4.9, "centre_eV": -2.99, "lower_mark_eV": -6.2, "upper_mark_eV": -0.8}}, "shares_within_0.3_eV_of_the_valence_band_top_percent": {"O 2p": 72, "Pb 6s": 23, "Th 5f": 1, "Th 6d": 1, "the rest": 3}, "shares_within_0.3_eV_of_the_conduction_band_bottom_percent": {"Th 5f": 92, "Th 6d": 2, "O 2p": 2, "Pb 6p": 1, "the rest": 1}, "shares_of_the_highest_filled_state_percent": {"O 2p": 74, "Pb 6s": 21, "Th 5f": 1, "Th 6d": 1, "the rest": 2}, "shares_of_the_lowest_empty_state_percent": {"Th 5f": 88, "Th 6d": 6, "O 2p": 2, "Pb 6p": 1, "P 3p": 1, "the rest": 2}}, "ground_state": {"method": "r²SCAN", "program": "our DFT code", "energy_above_hull_meV_per_atom": 0, "magnetic_order": "none"}, "run_times": {"this_property": ["Our DFT code, r²SCAN single point with density of states (24 atoms, 4×4×4 k-mesh, 648-point k-mesh for the density of states): 97 s on 16 vCPUs (Intel Xeon)."]}}